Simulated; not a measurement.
{"formula": "Ca3Pt7Al2", "space_group": "R-3m", "property": "Bader charges", "method": {"name": "r²SCAN, with Bader's analysis of the density", "program": "our DFT code", "known_error": "In our tests on over 100 crystals, our DFT code's and VASP's mean charges of an element differed by 0.01 e in the median, and by about 0.3 e at most, in perchlorates, where our DFT code's match a calculation with all the electrons."}, "notes": ["Sites are numbered by element in the order of the structure's list, and are given only where an element's atoms differ by 0.05 e or more.", "A Bader charge is not an oxidation state: in a salt it's usually smaller, and in an alloy it also counts how the atoms share the space.", "Our own script averages the atoms' charges, and gives any maximum of the density on a bond between two like atoms of a non-metal or metalloid to those atoms.", "Electrons between the atoms, as in an electride, count as an atom's unless the density has a maximum there.", "The values leave out spin–orbit coupling."], "structure": {"cell": {"a": 5.528, "c": 24.8}, "sites": [["Ca", "3a", 0, 0, 0], ["Ca", "6c", 0, 0, 0.1401], ["Pt", "3b", 0, 0, 0.5], ["Pt", "18h", 0.166, 0.834, 0.2558], ["Al", "6c", 0, 0, 0.3338]], "relaxed_in": "r²SCAN", "starting_structure": "a guess, made by putting other elements into another crystal's structure, and relaxing or resizing it with learned potentials"}, "values": {"mean_charges_e": {"Ca": 1.43, "Pt": -1.21, "Al": 2.09}, "charges_of_unlike_sites_e": {"Pt1": -0.71, "Pt2": -1.29}, "mean_basin_volumes_Å3": {"Ca": 13.3, "Pt": 24.0, "Al": 5.5}}, "ground_state": {"method": "r²SCAN", "program": "our DFT code", "energy_above_hull_meV_per_atom": 5, "magnetic_order": "none"}, "run_times": {"this_property": ["Our DFT code, r²SCAN single point with Bader charges (12 atoms, 500 k-points): 33 s on 4 vCPUs (AMD EPYC)."]}}